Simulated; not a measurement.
{"formula": "La4CO3", "space_group": "P2/c", "property": "plasma frequency and Fermi velocity", "method": {"name": "r²SCAN", "program": "The DFT code and BoltzTraP2 26.3.1", "known_error": "In our tests on 28 metals, its plasma frequencies missed the measured ones by 13% in the median and were mostly too high, most of all in the magnets Fe and FeSn, at 1.7 and 2.6 times the measured."}, "notes": ["BoltzTraP2 interpolated the bands from 4207 irreducible k-points. The sums over the Fermi surface are at 300 K, without spin–orbit coupling. The plasma frequency is Drude's, unscreened. All electrons are taken to have one mean free path λ, which isn't calculated. Correlations that make electrons heavier are left out."], "structure": {"cell": {"a": 6.415, "b": 7.425, "c": 6.444, "beta": 109.51}, "sites": [["La", "4g", 0.2495, 0.1237, 0.0005], ["La", "4g", 0.2488, 0.3737, 0.4979], ["C", "2e", 0, 0.1344, 0.25], ["O", "2e", 0, 0.6218, 0.25], ["O", "2f", 0.5, 0.3775, 0.25], ["O", "2f", 0.5, 0.8699, 0.25]], "relaxed_in": "r²SCAN", "starting_structure": "a guess, made by putting other elements into another crystal's structure, and relaxing or resizing it with learned potentials"}, "values": {"plasma_frequency_eV": 4.4, "rms_fermi_velocity_1e5_m_per_s": 6.57, "resistivity_times_mean_free_path_1e-16_ohm_m2": 17.4, "lowest_plasma_frequency_eV": 4.08, "highest_plasma_frequency_eV": 4.59, "resistivity_times_mean_free_path_along_best_axis_1e-16_ohm_m2": 16.3, "resistivity_times_mean_free_path_along_worst_axis_1e-16_ohm_m2": 19.5}, "ground_state": {"method": "r²SCAN", "program": "dft", "energy_above_hull_meV_per_atom": 3, "magnetic_order": "none"}, "notes_on_the_results": {"notes": ["The plasma frequency is 4.59 eV at 4° from a, 4.51 at 4° from the normal to the ab plane and 4.08 along b, with a root mean square of 4.40. On their own k-mesh, these sums have 0.31 states per eV and atom at the Fermi level.", "The resistivity times λ is 16.3 × 10⁻¹⁶ Ω m² at 3° from the normal to the bc plane, 16.8 at 3° from c and 19.5 along b, with a harmonic mean of 17.4."]}, "run_times": {"this_property": ["r²SCAN single point with band energies, 12 runs (16 atoms, 160 k-points): from 22 s (bands at 87 k-points) to 91 s (bands at 1,403 k-points) on 16 vCPUs (AMD EPYC), summing to 9.4 min.", "BoltzTraP2, band interpolation and Boltzmann transport, 4 runs (16 atoms, 6 bands): from 3 s (87 irreducible k-points) to 9 s (1,510 irreducible k-points) on 4 vCPUs (AMD EPYC), summing to 20 s.", "BoltzTraP2, band interpolation and Boltzmann transport (16 atoms, 6 bands, 4,207 irreducible k-points): 2.0 min on 32 vCPUs (AMD EPYC).", "Together these used 3.6 vCPU-hours."]}}